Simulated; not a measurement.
{"title": "A radical breaks one of a surface atom's bonds (the etchant: H; the surface: α-quartz SiO₂(0001) with 9.7 geminal silanols per nm²; the site: 1; the bond: to *O (a back bond); the atom's end groups: F₂; the atom's bonds to the solid: 2; the atom that the radical attacks: the reacting one)", "sort": "a radical breaks one of a surface atom's bonds", "series": [{"series": "A radical breaks one of a surface atom's bonds (the surface: α-quartz SiO₂(0001) with 9.7 geminal silanols per nm²; the site: 1; the bond: to *O (a back bond); the atom's end groups: F₂; the atom's bonds to the solid: 2; the atom that the radical attacks: the reacting one)", "what_changes": "the etchant", "here": "H"}, {"series": "A radical breaks one of a surface atom's bonds (the etchant: H; the surface: α-quartz SiO₂(0001) with 9.7 geminal silanols per nm²; the site: 1; the bond: to *O (a back bond); the atom's end groups: F₂; the atom's bonds to the solid: 2)", "what_changes": "the atom that the radical attacks", "here": "the reacting one"}, {"series": "A radical breaks one of a surface atom's bonds (the etchant: H; the atom's end groups: F₂; the atom's bonds to the solid: 2; the atom that the radical attacks: the reacting one; the kind of bond: one to the solid)", "what_changes": "the surface and its site", "here": "α-quartz SiO₂(0001) with 9.7 geminal silanols per nm²; site 1; (*O)₂SiF₂; bond to *O (a back bond)"}, {"series": "A radical breaks one of a surface atom's bonds (the etchant: H; the surface: α-quartz SiO₂(0001) with 9.7 geminal silanols per nm²; the site: 1; the atom's end groups at first: F₂; the atom that the radical attacks: the reacting one; the kind of bond: one to the solid; the earlier steps' gas: HF)", "what_changes": "the number of earlier steps on that atom", "here": "0, (*O)₂SiF₂, bond to *O (a back bond)"}], "method": "The structures were to be converged with r²SCAN+rVV10 on a slab, in VASP 6.6.1, after any search for them with a learned potential.", "no_result": "The search hadn't ended after 164 DFT calculations. Nor did the potential find a product that holds together.", "run_times": ["r²SCAN+rVV10 relaxation in VASP, with the learned potential PET-MAD choosing the steps (145 atoms): 900 s on 16 vCPUs (AMD EPYC).", "r²SCAN+rVV10 single point in VASP, after a rough start in RPBE, 8 runs (145 to 146 atoms): 268 to 735 s each on 32 vCPUs (AMD EPYC, Intel Xeon).", "search for the step's paths with the learned potential PET-MAD and D3(BJ), 2 runs (146 atoms): 4,595 to 9,515 s each on 16 vCPUs (AMD EPYC).", "starts for a second search with the learned potential PET-MAD and D3(BJ), 2 runs (146 atoms): 255 to 377 s each on 8 vCPUs (AMD EPYC, Intel Xeon).", "searches for saddles and their ends with a learned potential, and not DFT, 2 runs (146 atoms): 55 to 89 s each on one shared H100.", "single points on a second search's paths with the learned potential PET-MAD and D3(BJ) (146 atoms): 151 s on 4 vCPUs (AMD EPYC).", "r²SCAN+rVV10 relaxation in VASP, with the learned potential PET-MAD choosing the steps, 5 runs (145 to 146 atoms): 562 to 2,598 s each on 32 vCPUs (AMD EPYC, Intel Xeon).", "r²SCAN+rVV10 relaxation of a molecule in VASP, with the learned potential PET-MAD choosing the steps (1 atoms): 103 s on 8 vCPUs (AMD EPYC).", "r²SCAN+rVV10 single point of a molecule in VASP, after a rough start in RPBE (1 atoms): 146 s on 8 vCPUs (AMD EPYC).", "r²SCAN+rVV10 search for saddles and their ends in VASP, with the learned potential PET-MAD choosing the steps, 2 runs (146 atoms): 16,943 to 86,506 s each on 32 vCPUs (AMD EPYC).", "search for the lowest product with the learned potential PET-MAD and D3(BJ) (146 atoms): 329 s on 16 vCPUs (Intel Xeon).", "rev-vdW-DF2 single point of a molecule in VASP, after a rough start in RPBE (1 atoms): 72 s on 8 vCPUs (AMD EPYC).", "RPBE single point of a molecule in VASP, after a rough start in RPBE (1 atoms): 32 s on 8 vCPUs (Intel Xeon).", "HSE06-D3(BJ) single point of a molecule in VASP, after a rough start in RPBE (1 atoms): 55 s on 8 vCPUs (AMD EPYC).", "rev-vdW-DF2 single point in VASP, after a rough start in RPBE, 2 runs (145 to 146 atoms): 322 to 655 s each on 16 vCPUs (Intel Xeon).", "RPBE single point in VASP, after a rough start in RPBE, 2 runs (145 to 146 atoms): 290 to 360 s each on 16 vCPUs (Intel Xeon).", "HSE06-D3(BJ) single point in VASP, after a rough start in RPBE, 2 runs (145 to 146 atoms): 945 to 969 s each on 32 vCPUs (AMD EPYC).", "r²SCAN+rVV10 force constants by finite differences in VASP (1 atoms): 307 s on 8 vCPUs (AMD EPYC).", "r²SCAN+rVV10 force constants by finite differences in VASP, 2 runs (145 to 146 atoms): 2,140 to 5,263 s each on 32 vCPUs (AMD EPYC).", "search for open lines to the bond with the learned potential PET-MAD and D3(BJ) (146 atoms): 557 s on 16 vCPUs (Intel Xeon).", "r²SCAN+rVV10 search for a direct attack in VASP, with the learned potential PET-MAD choosing the steps, 5 runs (146 atoms): 4,456 to 6,966 s each on 32 vCPUs (AMD EPYC, Intel Xeon)."]}